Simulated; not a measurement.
{"series": "A film of polar (Pca2₁) Hf₀.₅Zr₀.₅O₂ (001), 8 cation planes thick, at the polar bulk's lattice, between two like electrodes, polarised upwards, with one added H atom in the top electrode", "what_changes": "both electrodes", "about": "These values are gathered from the members' own records, and the series may have further members that aren't given here. A pair of members is compared in the methods that have both. The methods disagree on it if two put it in opposite orders, each by more than any stated margin, and it's otherwise too close to tell if one is within that margin. Signs are counted likewise. A percentage is null where the mean size is within the margin. Agreement between methods doesn't show that they're right.", "quantities": [{"quantity": "the energy to make the defect, in eV, against half of H₂", "methods_and_checks": ["Each is a shorted, periodic stack at 0 K, relaxed in r²SCAN+rVV10 in VASP from one domain, with interfaces that the learned potential PET-MAD proposed. The other methods are single points on that structure. The electrodes are strained onto the film, by amounts and in cells that can differ between members. An alloy is one ordered arrangement. A stack with an electrode of pure Fe, Co or Ni has collinear spin, and any other has no spin, even if it's magnetic. A defect can trade electrons with the electrodes, and a charged one is then a sheet of charge, which can cost more than a dilute one would. These energies have no measured values to be checked against. Faces of nearly the same energy can have very different barriers, and the search can miss a lower one. Between HfO₂, Hf₀.₅Zr₀.₅O₂ and ZrO₂ on one electrode, beyond the usual shift between those films, 30% of the barriers differed by over 0.25 eV (14% of their mean), and the worst by 2.5 eV, which can reverse the change on switching. So such a difference may come from the face that was found, and not from the film or electrode."], "members": [{"member": "Mo(110)", "note": "There is one in 79 Å², and the atom is 21.7 Å above the bottom cation plane. Its cell has 79 Å², with an electrode strained by up to 3%. It has doubts on the k-mesh.", "r²SCAN+rVV10": 0.33, "PBEsol": 0.18, "LDA": -0.04, "RPBE": 0.7}, {"member": "Ti-ended TiN(111)", "note": "There is one in 79 Å², and the atom is 22.7 Å above the bottom cation plane. Its cell has 79 Å², with an electrode strained by up to 1%.", "r²SCAN+rVV10": 2.04, "PBEsol": 1.9, "LDA": 1.75, "RPBE": 2.17}, {"member": "W(110)", "note": "There is one in 79 Å², and the atom is 21.1 Å above the bottom cation plane. Its cell has 79 Å², with an electrode strained by up to 2%.", "r²SCAN+rVV10": 0.4, "PBEsol": 0.3, "LDA": 0.14, "RPBE": 0.71}], "agreement": {"margin": 0.05, "all methods": {"on_each_member's_sign": {"agree": 2, "disagree": 0, "too_close_to_tell": 1}, "on_each_pair's_order": {"agree": 2, "disagree": 0, "too_close_to_tell": 1}}, "PBEsol against r²SCAN+rVV10": {"on_each_member's_sign": {"agree": 3, "disagree": 0}, "on_each_pair's_order": {"agree": 3, "disagree": 0}, "mean_difference": -0.13, "mean_absolute_difference_as_percent_of_the_mean_size": 14.1, "mean_absolute_difference_in_changes_between_members_as_percent_of_their_mean_size": 2.9}, "LDA against r²SCAN+rVV10": {"on_each_member's_sign": {"agree": 2, "disagree": 0, "too_close_to_tell": 1}, "on_each_pair's_order": {"agree": 3, "disagree": 0}, "mean_difference": -0.307, "mean_absolute_difference_as_percent_of_the_mean_size": 33.2, "mean_absolute_difference_in_changes_between_members_as_percent_of_their_mean_size": 6.4}, "RPBE against r²SCAN+rVV10": {"on_each_member's_sign": {"agree": 3, "disagree": 0}, "on_each_pair's_order": {"agree": 2, "disagree": 0, "too_close_to_tell": 1}, "mean_difference": 0.27, "mean_absolute_difference_as_percent_of_the_mean_size": 29.2, "mean_absolute_difference_in_changes_between_members_as_percent_of_their_mean_size": 14.0}}}]}